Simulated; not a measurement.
{"material": "I4/mmm WSi₂(110) on Fm-3m Be₂C(111)", "family": "metals on semiconductors and insulators", "design": {"substrate": "Be2C", "film": "WSi2", "fit": 1}, "method": "One abrupt interface between two stoichiometric slabs in vacuum, at 0 K, with the film strained to the substrate. Indices are on the axes of each space group's standard setting. Each crystal was relaxed beforehand in r²SCAN+rVV10 in VASP. The learned potential PET-MAD ranked its faces and endings, and with D3 chose the arrangement, and but for magnetic metals and some other magnets set the film's thinning and inner displacements and each slab's far face, which DFT holds as they are. r²SCAN+rVV10 in our DFT code (PAW, 480 eV, dipole correction) relaxed up to 6 Å on each side of the interface, and the same atoms of each slab alone, for up to three pairs of endings. The values are those of the pair with the highest work of separation less the cost of its two cuts, which is the potential's less what the bare slabs gain in DFT. Band edges are those of the unstrained bulk crystals in HSE06, plus any spin–orbit shift from r²SCAN in VASP, lined up by the atoms' potentials in each slab's middle, and followed to the interface along any field there.", "check_against_measurements": {"summary": "The barriers were compared with published measurements on 249 pairs, whatever face was measured and with a pair's two barriers related by its measured gap, and were 0.45 eV off for electrons and 0.53 for holes (root mean square), with the largest misses on wide gaps. Their differences between two substrates under one metal beat predicting none, though for electrons only narrowly without the gaps of over 5 eV, but those between two metals on one substrate didn't: they were 0.44 eV off against 0.38, though 70% of those measured at 0.2 eV or more had the right sign. The works were compared with those of 62 pairs, mostly from liquid drops on ceramics or glass and then raised by 28% (the median by which the solid metals' calculated surface energies exceed their liquids' measured surface tensions), and were 0.76 J/m² too high on average, most of all on nitrides, SiC and diamond, and their differences were worse than predicting none (1.04 against 0.54 J/m²). The dipole is unchecked. Where two metals' barriers were calculated to differ by 0.65 eV or more, the measured difference was typically a third of that, so a ranking of metals is the calculation's, and may not hold in real contacts. The 25 electron barriers that were calculated at 0.6 eV or less, with 1.5 eV or more for holes, were 0.5 eV too low on average. About a fifth of the library was added after this comparison: most of its magnets, ordered alloys and semimetals, every crystal of over 24 atoms, and those with Pr, Nd or a noble gas. Eleven electron barriers with those metals, seven of them Cr's, were then 0.77 eV off, or 0.43 without Cr on BN, which was 2.2 eV too low. Three more were stopped unfinished.", "properties": {"electron barrier": {"bar": "missed, with an error in a change of substrate of 0.63 eV, against a bar of 0.40 and 1.31 for predicting no change", "least_change_taken_as_resolved": "0.65 eV"}, "hole barrier": {"bar": "missed, with an error in a change of substrate of 0.80 eV, against a bar of 0.40 and 1.71 for predicting no change", "least_change_taken_as_resolved": "0.8 eV"}}, "failed": {"a barrier's change between two metals on one substrate": "an error of 0.44 eV, against a bar of 0.40 and 0.38 for predicting no change", "work of separation": "an error in a change of 1.04 J/m², against a bar of 0.45 and 0.54 for predicting no change"}}, "known_limit": "Against measurements of liquid metals on crystals with a gap, this method's works of separation did worse than predicting no change. They are those of ideal, clean faces, and can be many times the measured ones, above all on diamond, SiC and nitrides. Our DFT code often warns that a k-mesh, which is shifted off Γ, lacks the crystal's symmetry. For 107 bulk crystals with that warning, the HSE06 gaps were within 0.1 eV of VASP's. Its effect on the slabs is untested.", "warnings": ["Nothing tests how far the two crystals would react in time, or whether this interface could be grown. Other faces, endings or oxygen contents can give very different values."], "substrate": {"formula": "Be2C", "space_group": "Fm-3m", "lattice_lengths_A": [4.325, 4.325, 4.325], "face": "(111)", "cells_in_the_ending": 1, "outer_planes_before_relaxing": "Be, C at 0.6 Å, Be at 1.2 Å, Be at 2.5 Å", "on_the_relaxed_bare_face": "each element's outermost atom lies at a depth of 0.0 Å for Be and 0.5 Å for C", "hse06_gap_eV": 1.91, "r2scan_rvv10_gap_without_spin_orbit_coupling_eV": 1.5, "spin_orbit_coupling_included": false, "bare_ionisation_energy_eV": 3.9, "bare_electron_affinity_eV": 1.99}, "film": {"formula": "WSi2", "space_group": "I4/mmm", "lattice_lengths_A": [3.204, 3.204, 7.795], "face": "(110)", "cells_in_the_ending": 1, "outer_planes_before_relaxing": "WSi₂, WSi₂ at 2.3 Å", "on_the_relaxed_bare_face": "each element's outermost atom lies at a depth of 0.0 Å for Si and 0.1 Å for W", "note": "The lattice lengths are the unstrained crystal's, and the bare levels the strained film's.", "bare_work_function_eV": 4.32}, "fit": "3 cells of WSi₂(110) on 7 of Be₂C(111), with [3-3-1] along [2-31], in 56.7 Å² and 222 atoms; the film is strained by +3.8% and +3.1% in the plane and −0.9% along its normal", "values": {"electron_barrier_eV": 1.25, "hole_barrier_eV": 0.66, "work_of_separation_J_per_m2": 1.49, "shortest_distance_across_A": 2.11, "interface_dipole_eV": 1.09}, "standard_errors": {}, "definitions": {"electron_barrier_eV": "The substrate's conduction edge less the Fermi level.", "hole_barrier_eV": "The Fermi level less the substrate's valence edge.", "work_of_separation_J_per_m2": "The energy to part the interface into two relaxed slabs, with the film still strained.", "shortest_distance_across_A": "The shortest distance between an atom of the substrate and one of the film.", "interface_dipole_eV": "How far joining raises the film's levels against the substrate's, from where a common vacuum level puts them."}, "search": ["the learned potential PET-MAD, with D3's dispersion, relaxed 32 placings, and has a work of separation of 1.76 J/m² for this one", "Be₂C ends, before relaxing and in one cell of its face, in Be, C at 0.6 Å, Be at 1.2 Å, Be at 2.5 Å", "WSi₂ ends, before relaxing and in one cell of its face, in WSi₂, WSi₂ at 2.3 Å"], "other_endings": [], "bonding": "shortest distance across 2.11 Å (Si–C, the film's atom first); contacts within 1.17 times their covalent radii and 0.7 Å of both atoms' shortest: Si–C 1.8 per nm² at 2.11 Å, Si–Be 7.1 per nm² at 2.24–2.41 Å, W–Be 10.6 per nm² at 2.46–2.91 Å, W–C 1.8 per nm² at 2.77 Å", "structure": {"cell_A": [[-1.529, 7.946, 0.0], [-6.117, -5.297, 0.0], [0.0, 0.0, 46.08]], "symbols": "Be C Be Be C Be Be C Be Be C Be Be C Be Be C Be Be C Be Be C Be Be C Be Be C Be Be C Be Be C Be Be C Be Be C Be Be C Be Be C Be Be C Be Be C Be Be C Be Be C Be Be C Be Be C Be Be C Be Be C Be Be C Be Be C Be Be C Be Be C Be Be C Be Be C Be Be C Be Be C Be Be C Be Be C Be Be C Be Be C Be Be C Be Be C Be Be C Be Be C Be Be C Be Be C Be Be C Be Be C Be Be C Be Be C Be Be C Be Be C Be Be C Be Be C Be Be C Be Be C Be Be C Be Be C Be Be C Be Be C Be W Si Si W Si Si W Si Si W Si Si W Si Si W Si Si W Si Si W Si Si W Si Si W Si Si W Si Si W Si Si W Si Si W Si Si W Si Si W Si Si W Si Si W Si Si", "substrate_atoms": 168, "positions_from_the_learned_potential_A": [[-3.06, -1.76, 7.13], [-4.59, -0.88, 7.61], [-3.06, 5.3, 8.23], [-4.59, -0.88, 9.48], [-4.59, -2.65, 10.12], [-3.06, -1.77, 10.73], [-4.59, -2.65, 11.97], [-3.06, -1.77, 12.6], [-4.59, -0.88, 13.22], [-3.06, -1.77, 14.47], [-4.59, -0.88, 15.09], [-4.59, -2.65, 15.72], [-4.59, -0.88, 16.97], [-4.59, -2.65, 17.59], [-3.06, -1.77, 18.21], [-4.59, -2.65, 19.46], [-3.06, -1.77, 20.09], [-4.59, -0.88, 20.71], [-3.05, -1.77, 21.95], [-4.6, -0.86, 22.58], [-4.6, -2.63, 23.16], [-4.62, -0.89, 24.48], [-4.61, -2.65, 24.94], [-3.17, -1.82, 25.61], [-4.59, 0.88, 7.13], [-6.12, 1.77, 7.61], [-3.06, 0.0, 8.23], [-6.12, 1.77, 9.48], [-6.12, 0.0, 10.12], [-4.59, 0.88, 10.73], [-6.12, 0.0, 11.97], [-4.59, 0.88, 12.6], [-6.12, 1.77, 13.22], [-4.59, 0.88, 14.47], [-6.12, 1.77, 15.09], [-6.12, 0.0, 15.72], [-6.12, 1.77, 16.97], [-6.12, 0.0, 17.59], [-4.59, 0.88, 18.21], [-6.12, 0.0, 19.46], [-4.59, 0.88, 20.09], [-6.12, 1.77, 20.71], [-4.59, 0.88, 21.95], [-6.12, 1.75, 22.54], [-6.13, 0.02, 23.2], [-6.13, 1.8, 24.42], [-6.1, 0.05, 25.2], [-4.58, 1.01, 25.61], [-1.53, 0.88, 7.13], [-3.06, 1.77, 7.61], [-6.12, -5.3, 8.23], [-3.06, 1.77, 9.48], [-3.06, 0.0, 10.12], [-1.53, 0.88, 10.73], [-3.06, 0.0, 11.97], [-1.53, 0.88, 12.6], [-3.06, 1.77, 13.22], [-1.53, 0.88, 14.47], [-3.06, 1.77, 15.09], [-3.06, 0.0, 15.72], [-3.06, 1.77, 16.97], [-3.06, 0.0, 17.59], [-1.53, 0.88, 18.21], [-3.06, 0.0, 19.46], [-1.53, 0.88, 20.09], [-3.06, 1.77, 20.71], [-1.53, 0.89, 21.95], [-3.03, 1.76, 22.58], [-3.06, -0.0, 23.19], [-3.04, 1.79, 24.48], [-3.07, -0.0, 25.13], [-1.42, 0.8, 25.65], [-3.06, 3.53, 7.13], [-4.59, 4.42, 7.61], [-1.53, 2.65, 8.23], [-4.59, 4.42, 9.48], [-4.59, 2.65, 10.12], [-3.06, 3.53, 10.73], [-4.59, 2.65, 11.97], [-3.06, 3.53, 12.6], [-4.59, 4.41, 13.22], [-3.06, 3.53, 14.47], [-4.59, 4.41, 15.09], [-4.59, 2.65, 15.72], [-4.59, 4.41, 16.97], [-4.59, 2.65, 17.59], [-3.06, 3.53, 18.21], [-4.59, 2.65, 19.46], [-3.06, 3.53, 20.09], [-4.59, 4.41, 20.71], [-3.05, 3.53, 21.96], [-4.58, 4.42, 22.54], [-4.57, 2.64, 23.15], [-4.61, 4.39, 24.42], [-4.57, 2.66, 24.92], [-3.15, 3.52, 25.75], [-6.12, 3.53, 7.13], [-6.12, -3.53, 7.61], [-4.59, 2.65, 8.23], [-6.12, -3.53, 9.48], [-6.12, -5.3, 10.12], [-6.12, 3.53, 10.73], [-0.0, 0.0, 11.97], [-6.12, 3.53, 12.6], [-6.12, -3.53, 13.22], [-6.12, 3.53, 14.47], [-6.12, -3.53, 15.09], [-0.0, 0.0, 15.72], [-6.12, -3.53, 16.97], [-0.0, 0.0, 17.59], [-6.12, 3.53, 18.21], [-0.0, 0.0, 19.46], [-6.12, 3.53, 20.09], [-6.12, -3.53, 20.71], [-6.12, 3.53, 21.95], [-6.13, -3.52, 22.55], [-1.54, 7.94, 23.16], [-6.08, -3.54, 24.44], [-7.63, 2.63, 24.94], [-6.1, 3.52, 25.59], [-6.12, -1.76, 7.13], [-1.53, 4.42, 7.61], [-4.59, -2.65, 8.23], [-1.53, 4.42, 9.48], [-1.53, 2.65, 10.12], [-6.12, -1.77, 10.73], [-1.53, 2.65, 11.97], [-6.12, -1.77, 12.6], [-1.53, 4.41, 13.22], [-6.12, -1.77, 14.47], [-1.53, 4.41, 15.09], [-1.53, 2.65, 15.72], [-1.53, 4.41, 16.97], [-1.53, 2.65, 17.59], [-6.12, -1.77, 18.21], [-1.53, 2.65, 19.46], [-6.12, -1.77, 20.09], [-1.53, 4.41, 20.71], [-6.12, -1.76, 21.96], [-1.53, 4.41, 22.65], [-1.51, 2.64, 23.2], [-1.53, 4.41, 24.63], [-1.5, 2.6, 25.22], [-6.07, -1.82, 25.76], [-1.53, 6.18, 7.13], [-1.53, -0.88, 7.61], [-6.12, 0.0, 8.23], [-1.53, -0.88, 9.48], [-3.06, 5.3, 10.12], [-1.53, 6.18, 10.73], [-3.06, 5.3, 11.97], [-1.53, 6.18, 12.6], [-1.53, -0.88, 13.22], [-1.53, 6.18, 14.47], [-1.53, -0.88, 15.09], [-3.06, 5.3, 15.72], [-1.53, -0.88, 16.97], [-3.06, 5.3, 17.59], [-1.53, 6.18, 18.21], [-3.06, 5.3, 19.46], [-1.53, 6.18, 20.09], [-1.53, -0.88, 20.71], [-1.53, 6.17, 21.96], [-1.55, -0.9, 22.58], [-3.07, 5.28, 23.2], [-1.51, -0.9, 24.47], [-3.11, 5.29, 25.21], [-1.51, 6.25, 25.75], [-1.78, -0.42, 38.82], [-6.85, 1.34, 38.95], [-4.36, 0.48, 38.94], [-5.6, 0.91, 36.66], [-3.04, 0.02, 36.72], [-2.05, 7.09, 36.72], [-1.78, -0.42, 34.47], [-6.86, 1.34, 34.47], [-4.35, 0.47, 34.47], [-5.6, 0.92, 32.23], [-3.04, 0.03, 32.24], [-2.06, 7.1, 32.24], [-1.76, -0.41, 30.04], [-6.86, 1.34, 30.01], [-4.33, 0.44, 29.95], [-1.1, 1.92, 27.8], [-3.04, -0.01, 27.27], [-2.08, 7.26, 27.84], [-6.37, -1.3, 38.82], [-3.79, -2.19, 38.95], [-2.83, 4.89, 38.94], [-4.08, 5.32, 36.66], [-1.51, 4.44, 36.72], [-5.11, -1.74, 36.72], [-6.37, -1.3, 34.47], [-3.8, -2.19, 34.47], [-2.82, 4.89, 34.47], [-4.08, 5.31, 32.24], [-1.5, 4.43, 32.26], [-5.11, -1.73, 32.26], [-6.34, -1.31, 30.06], [-3.77, -2.17, 29.99], [-2.82, 4.91, 30.04], [-5.69, 0.79, 27.8], [-1.53, 4.45, 27.97], [-5.05, -1.78, 27.87], [-4.84, 3.11, 38.82], [-2.26, 2.23, 38.95], [-5.89, -3.94, 38.94], [-1.02, 1.79, 36.66], [-6.1, 3.55, 36.72], [-3.58, 2.68, 36.72], [-4.84, 3.12, 34.47], [-2.27, 2.22, 34.47], [-5.88, -3.94, 34.47], [-1.02, 1.8, 32.24], [-6.1, 3.55, 32.25], [-3.59, 2.68, 32.25], [-4.87, 3.12, 30.01], [-2.29, 2.21, 30.0], [-5.9, -3.92, 30.0], [-3.95, 5.31, 27.8], [-6.11, 3.58, 27.83], [-3.66, 2.58, 27.86]], "relaxed_positions_A": [[-3.06, -1.76, 7.13], [-4.59, -0.88, 7.61], [-3.06, 5.3, 8.23], [-4.59, -0.88, 9.48], [-4.59, -2.65, 10.12], [-3.06, -1.77, 10.73], [-4.59, -2.65, 11.97], [-3.06, -1.77, 12.6], [-4.59, -0.88, 13.22], [-3.06, -1.77, 14.47], [-4.59, -0.88, 15.09], [-4.59, -2.65, 15.72], [-4.59, -0.88, 16.97], [-4.59, -2.65, 17.59], [-3.06, -1.77, 18.21], [-4.59, -2.65, 19.46], [-3.06, -1.77, 20.09], [-4.59, -0.88, 20.71], [-3.05, -1.77, 21.96], [-4.59, -0.86, 22.59], [-4.59, -2.63, 23.19], [-4.62, -0.88, 24.5], [-4.59, -2.64, 24.99], [-3.13, -1.8, 25.62], [-4.59, 0.88, 7.13], [-6.12, 1.77, 7.61], [-3.06, 0.0, 8.23], [-6.12, 1.77, 9.48], [-6.12, 0.0, 10.12], [-4.59, 0.88, 10.73], [-6.12, 0.0, 11.97], [-4.59, 0.88, 12.6], [-6.12, 1.77, 13.22], [-4.59, 0.88, 14.47], [-6.12, 1.77, 15.09], [-6.12, 0.0, 15.72], [-6.12, 1.77, 16.97], [-6.12, 0.0, 17.59], [-4.59, 0.88, 18.21], [-6.12, 0.0, 19.46], [-4.59, 0.88, 20.09], [-6.12, 1.77, 20.71], [-4.59, 0.88, 21.95], [-6.11, 1.76, 22.55], [-6.12, 0.02, 23.2], [-6.12, 1.8, 24.44], [-6.1, 0.05, 25.18], [-4.6, 1.0, 25.64], [-1.53, 0.88, 7.13], [-3.06, 1.77, 7.61], [-6.12, -5.3, 8.23], [-3.06, 1.77, 9.48], [-3.06, 0.0, 10.12], [-1.53, 0.88, 10.73], [-3.06, 0.0, 11.97], [-1.53, 0.88, 12.6], [-3.06, 1.77, 13.22], [-1.53, 0.88, 14.47], [-3.06, 1.77, 15.09], [-3.06, 0.0, 15.72], [-3.06, 1.77, 16.97], [-3.06, 0.0, 17.59], [-1.53, 0.88, 18.21], [-3.06, 0.0, 19.46], [-1.53, 0.88, 20.09], [-3.06, 1.77, 20.71], [-1.53, 0.89, 21.96], [-3.03, 1.76, 22.58], [-3.06, 0.01, 23.2], [-3.04, 1.79, 24.5], [-3.06, 0.01, 25.17], [-1.41, 0.82, 25.67], [-3.06, 3.53, 7.13], [-4.59, 4.42, 7.61], [-1.53, 2.65, 8.23], [-4.59, 4.42, 9.48], [-4.59, 2.65, 10.12], [-3.06, 3.53, 10.73], [-4.59, 2.65, 11.97], [-3.06, 3.53, 12.6], [-4.59, 4.41, 13.22], [-3.06, 3.53, 14.47], [-4.59, 4.41, 15.09], [-4.59, 2.65, 15.72], [-4.59, 4.41, 16.97], [-4.59, 2.65, 17.59], [-3.06, 3.53, 18.21], [-4.59, 2.65, 19.46], [-3.06, 3.53, 20.09], [-4.59, 4.41, 20.71], [-3.05, 3.53, 21.97], [-4.57, 4.42, 22.56], [-4.56, 2.64, 23.17], [-4.6, 4.4, 24.44], [-4.56, 2.67, 24.95], [-3.14, 3.54, 25.73], [-6.12, 3.53, 7.13], [-6.12, -3.53, 7.61], [-4.59, 2.65, 8.23], [-6.12, -3.53, 9.48], [-6.12, -5.3, 10.12], [-6.12, 3.53, 10.73], [0.0, 0.0, 11.97], [-6.12, 3.53, 12.6], [-6.12, -3.53, 13.22], [-6.12, 3.53, 14.47], [-6.12, -3.53, 15.09], [0.0, 0.0, 15.72], [-6.12, -3.53, 16.97], [0.0, 0.0, 17.59], [-6.12, 3.53, 18.21], [0.0, 0.0, 19.46], [-6.12, 3.53, 20.09], [-6.12, -3.53, 20.71], [-6.11, 3.54, 21.96], [-6.12, -3.52, 22.56], [-1.53, 7.95, 23.18], [-6.07, -3.54, 24.48], [-7.61, 2.64, 24.98], [-6.06, 3.53, 25.63], [-6.12, -1.76, 7.13], [-1.53, 4.42, 7.61], [-4.59, -2.65, 8.23], [-1.53, 4.42, 9.48], [-1.53, 2.65, 10.12], [-6.12, -1.77, 10.73], [-1.53, 2.65, 11.97], [-6.12, -1.77, 12.6], [-1.53, 4.41, 13.22], [-6.12, -1.77, 14.47], [-1.53, 4.41, 15.09], [-1.53, 2.65, 15.72], [-1.53, 4.41, 16.97], [-1.53, 2.65, 17.59], [-6.12, -1.77, 18.21], [-1.53, 2.65, 19.46], [-6.12, -1.77, 20.09], [-1.53, 4.41, 20.71], [-6.12, -1.76, 21.97], [-1.53, 4.42, 22.64], [-1.5, 2.64, 23.21], [-1.52, 4.42, 24.63], [-1.5, 2.62, 25.21], [-6.08, -1.82, 25.75], [-1.53, 6.18, 7.13], [-1.53, -0.88, 7.61], [-6.12, 0.0, 8.23], [-1.53, -0.88, 9.48], [-3.06, 5.3, 10.12], [-1.53, 6.18, 10.73], [-3.06, 5.3, 11.97], [-1.53, 6.18, 12.6], [-1.53, -0.88, 13.22], [-1.53, 6.18, 14.47], [-1.53, -0.88, 15.09], [-3.06, 5.3, 15.72], [-1.53, -0.88, 16.97], [-3.06, 5.3, 17.59], [-1.53, 6.18, 18.21], [-3.06, 5.3, 19.46], [-1.53, 6.18, 20.09], [-1.53, -0.88, 20.71], [-1.53, 6.18, 21.97], [-1.54, -0.89, 22.59], [-3.07, 5.29, 23.2], [-1.5, -0.89, 24.49], [-3.09, 5.3, 25.19], [-1.49, 6.26, 25.72], [-1.82, -0.44, 38.88], [-6.89, 1.32, 39.01], [-4.4, 0.45, 39.01], [-5.64, 0.88, 36.72], [-3.08, -0.0, 36.78], [-2.09, 7.07, 36.78], [-1.82, -0.44, 34.53], [-6.9, 1.32, 34.53], [-4.39, 0.45, 34.53], [-5.64, 0.89, 32.29], [-3.09, 0.0, 32.3], [-2.1, 7.07, 32.27], [-1.8, -0.45, 30.07], [-6.91, 1.33, 30.03], [-4.39, 0.42, 30.01], [-1.15, 1.88, 27.88], [-3.08, -0.02, 27.27], [-2.12, 7.22, 27.84], [-6.41, -1.32, 38.88], [-3.83, -2.21, 39.01], [-2.87, 4.87, 39.01], [-4.12, 5.3, 36.72], [-1.55, 4.41, 36.78], [-5.15, -1.76, 36.78], [-6.41, -1.32, 34.53], [-3.84, -2.21, 34.53], [-2.86, 4.86, 34.53], [-4.12, 5.28, 32.3], [-1.55, 4.41, 32.3], [-5.14, -1.77, 32.3], [-6.38, -1.33, 30.1], [-3.81, -2.2, 30.01], [-2.86, 4.86, 30.06], [-5.72, 0.76, 27.84], [-1.57, 4.42, 27.98], [-5.14, -1.8, 27.88], [-4.88, 3.09, 38.88], [-2.3, 2.2, 39.01], [-5.93, -3.96, 39.01], [-1.06, 1.77, 36.72], [-6.14, 3.53, 36.78], [-3.62, 2.65, 36.78], [-4.88, 3.09, 34.53], [-2.31, 2.2, 34.53], [-5.92, -3.97, 34.53], [-1.06, 1.77, 32.3], [-6.14, 3.53, 32.29], [-3.62, 2.65, 32.3], [-4.89, 3.08, 30.05], [-2.34, 2.18, 30.03], [-5.92, -3.95, 30.04], [-4.0, 5.27, 27.83], [-6.14, 3.52, 27.87], [-3.7, 2.56, 27.84]], "largest_force_eV_per_A": 0.075}, "run_times": ["structure search with the learned potential PET-MAD and D3 (222 atoms): 461 s on 16 vCPUs (AMD EPYC).", "r²SCAN+rVV10 potentials and edges of a bulk crystal in our DFT code (3 atoms): 4 s on 16 vCPUs (AMD EPYC).", "HSE06 band edges of a bulk crystal in our DFT code (3 atoms): 5 s on 16 vCPUs (AMD EPYC).", "r²SCAN+rVV10 relaxation of a slab in our DFT code, 3 runs (54 to 222 atoms): 30 to 143 s each on 16 vCPUs (AMD EPYC).", "r²SCAN+rVV10 single point of a slab in our DFT code, 3 runs (54 to 222 atoms): 53 to 440 s each on 16 vCPUs (AMD EPYC, Intel Xeon)."]}